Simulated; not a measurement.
{"series": "Defects on a site of Te in zinc-blende ZnTe, at the charge -1", "what_changes": "the guest", "about": "These values are gathered from the members' own records, and the series may have further members that aren't given here. A pair of members is compared in the methods that have both. The methods disagree on it if two put it in opposite orders, each by more than any stated margin, and it's otherwise too close to tell if one is within that margin. Signs are counted likewise. A percentage is null where the mean size is within the margin. Agreement between methods doesn't show that they're right.", "quantities": [{"quantity": "the relaxation volume with the Fermi level tied to the valence band's edge, in Å³", "methods_and_checks": ["Plane-wave PAW DFT, from supercells' stresses, with each method on its own lattice. Against measurements, and as a share of their mean size, HSE06 missed the volumes of 12 dopants in Si, Ge, GaAs and diamond by 20% on average, the pressure shifts of 16 levels in Si, Ge, GaAs and InP by 19%, and the traceless dipoles of 6 defects in Si and diamond by 26%, with every clear sign right. Most of those levels' shifts are largely the band's own. No other host was checked, and so no oxide or nitride."], "members": [{"member": "N on a site of Te", "HSE06": -50.0, "DD-r²SCAN": -48.5, "r²SCAN": -48.6}, {"member": "P on a site of Te", "HSE06": -21.1, "DD-r²SCAN": -21.0, "r²SCAN": -21.5}], "agreement": {"margin": 0.7, "all methods": {"on_each_member's_sign": {"agree": 2, "disagree": 0}, "on_each_pair's_order": {"agree": 1, "disagree": 0}}, "DD-r²SCAN against HSE06": {"on_each_member's_sign": {"agree": 2, "disagree": 0}, "on_each_pair's_order": {"agree": 1, "disagree": 0}, "mean_difference": 0.8, "mean_absolute_difference_as_percent_of_the_mean_size": 2.3, "mean_absolute_difference_in_changes_between_members_as_percent_of_their_mean_size": 4.8}, "r²SCAN against HSE06": {"on_each_member's_sign": {"agree": 2, "disagree": 0}, "on_each_pair's_order": {"agree": 1, "disagree": 0}, "mean_difference": 0.5, "mean_absolute_difference_as_percent_of_the_mean_size": 2.5, "mean_absolute_difference_in_changes_between_members_as_percent_of_their_mean_size": 6.2}}}]}